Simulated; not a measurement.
{"formula": "SmLuS3", "space_group": "Cmcm", "property": "effective masses", "method": {"name": "r²SCAN without spin–orbit coupling or phonons, as the bare bands' conductivity masses, averaged over each edge's carriers at 300 K", "program": "Our DFT code and BoltzTraP2 26.3.1", "known_error": "We have no test with 4f electrons in the core, and in our tests against HSE06 with spin–orbit coupling, r²SCAN's mean masses were 8% off for the electrons of 12 semiconductors and 13% off for the holes of nine, which were mostly too light."}, "notes": ["A carrier's mass is the harmonic mean over directions.", "The distance to the next band is the least at one k-point, among the states within 0.1 eV of the edge.", "Real 4f levels, which are left out, can lie within the gap, and then take the place of a band edge.", "Coordinates of k are in the reciprocal axes of the conventional cell.", "The remaining notes are on the crystal's structure and ground state.", "Sm is calculated as trivalent, with its 4f electrons held in the core, so their moment and levels are left out. Its PAW file is pslibrary's, regenerated with an added f projector that was set by agreement with VASP.", "Sm's empty 4f level may really lie below the conduction band, and narrow the gap."], "caution": "The crystal's structure or ground state is in some doubt; see the notes after the results.", "structure": {"cell": {"a": 3.828, "b": 12.49, "c": 9.435}, "sites": [["Sm", "4c", 0, 0.2524, 0.25], ["Lu", "4a", 0, 0, 0], ["S", "4c", 0, 0.911, 0.25], ["S", "8f", 0, 0.3575, 0.5649]], "relaxed_in": "r²SCAN", "starting_structure": "a guess, made by putting other elements into another crystal's structure, and relaxing or resizing it with learned potentials"}, "values": {"electron_mass_mₑ": 0.55, "electron_masses_by_direction_mₑ": {"along a": 0.38, "along c": 0.68, "along b": 0.72}, "electron_density_of_states_mass_mₑ": 0.57, "effective_density_of_conduction_states_at_300_K_per_cm3": 1.1e+19, "conduction_bottom_at": "zone-boundary point k = (0, 1, 0)", "distance_to_the_next_conduction_band_eV": 0.82, "hole_mass_mₑ": 0.71, "hole_masses_by_direction_mₑ": {"along c": 0.35, "along b": 1.4, "along a": 1.5}, "hole_density_of_states_mass_mₑ": 0.85, "effective_density_of_valence_states_at_300_K_per_cm3": 2e+19, "valence_top_at": "Γ", "distance_to_the_next_valence_band_eV": 0.28}, "ground_state": {"method": "r²SCAN", "program": "our DFT code", "energy_above_hull_meV_per_atom": 0, "magnetic_order_without_4f_moments": "none"}, "notes_on_the_results": {"notes": ["The remaining notes are on the crystal's structure and ground state.", "Learned potentials relaxed some other structures of this formula and put them higher, and DFT didn't calculate them, so one may still be lower.", "At its size, the gap in r²SCAN is typically 20 to 40% too narrow, by our tests, and can be under half the real one."]}, "run_times": {"this_property": ["Our DFT code, r²SCAN single point with band energies, 2 runs (10 atoms, 48 k-points): 24 s (bands at 74 k-points) and 25 s (bands at 66 k-points) on 4 vCPUs (Intel Xeon).", "Our DFT code, r²SCAN single point with band energies, 4 runs (10 atoms, 48 k-points): from 7 s (bands at 156 k-points) to 17 s (bands at 320 k-points) on 16 vCPUs (Intel Xeon), summing to 54 s.", "BoltzTraP2, band interpolation and Boltzmann transport (10 atoms, 5 bands, 495 irreducible k-points): 30 s on 4 vCPUs (AMD EPYC).", "Together these used 20 vCPU-minutes."]}}